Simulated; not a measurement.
{"film": "amorphous In–Ga oxide (In:Ga = 2:1)", "defect": "an added H₂ molecule", "series": "H₂ molecules in amorphous In–Ga oxide (In:Ga = 2:1), from site to site", "method": "Plane-wave PAW DFT in our DFT code, at the one k-point (¼, ¼, ¼) and at the film's own fixed lattice. r²SCAN found the structures, with the middle of a smooth cutoff at 330 eV in the searches and then at 540 eV. HSE06, DD-PBE0 and HISS are single points at those structures, at 510 eV. DD-PBE0 has 1/ε∞ = 0.259 of exact exchange, by the film's calculated ε∞, and HISS is a double range-separated hybrid. An even number of electrons was relaxed without spin, and then tested for a lower magnetic state in r²SCAN, but in the hybrids only at saddles with a narrow gap. \"HSE06, relaxed\" is no single point, but has each structure converged again in HSE06. At each charge DFT relaxed starting structures about the site, and for a full shell that stayed there a learned potential proposed more. The lowest form at the site was taken, which needn't be the lowest in the cell. Where hops were searched, it then settled, step by step, into any lower minimum that it reaches with its electrons kept, either over less than 0.2 eV or, if that minimum is no hop away, by a way no higher than its lowest hop. Values are for the settled form unless they say otherwise. Only intact H₂ was searched, and a split pair may lie lower. Its turning is treated as a harmonic vibration, which is crude in a wide void. A hop moves an O or H by over 1.5 Å to another site, or changes what an H is bonded to. It keeps any trapped electrons at every minimum and saddle on its way, and in r²SCAN has a barrier back of at least 0.15 eV. Its barrier is r²SCAN's highest saddle over the start, with no zero-point energy or correction for images. Where it has several, those within 0.1 eV of that one were tested too, and some lower ones, as where its prefactor is large. Its rate adds the waiting time over any of them that lengthens the wait by a quarter or more in some method. An untested one may still be the slowest. A rate is along that one way, and counts no time in any minimum but the start. A hop's end may fall further. A single hop may be undone, so these aren't the activation energies of diffusion. Climbing-image nudged elastic bands (NEBs) ran towards the likeliest neighbouring minima. A saddle was sought at each hump, and any that converged was relaxed down both sides, until saddles, or NEBs with no hump, joined the two ends, or a few rounds had run. The lowest hops found are given, with each sort of end in turn. Rates are from harmonic transition-state theory with quantum modes and no thermal expansion, times Skodje and Truhlar's tunnelling factor for a parabolic barrier. A prefactor is one saddle's rate divided by exp(−barrier/kT), so it includes the zero-point energy, which the barrier leaves out. Every method's rate has r²SCAN's prefactor, in which any other mode within 15 cm⁻¹ of zero counts as 15. The modes are the whole cell's, at the lower cutoff. Structures and charges are r²SCAN's. In, Ga and Zn count as bonded to O within 2.65, 2.35 and 2.5 Å, and to H within 2.45, 2.2 and 2.25. A bond to O is broken or made if it passes that by 0.15 Å on both sides. Coordinates are in Å from the O, the vacant site, the H or the middle of two H.", "film's_making": "The film is modelled by 8 cubic, periodic and stoichiometric cells of 180 atoms, with no surface and no hydrogen of their own. A learned potential cooled each from a melt, at 10 K/ps from 1,900 to 700 K, at no pressure. r²SCAN relaxed the cells to zero pressure, though a cube keeps a shear stress of about 1 GPa, and aged them: it put a vacancy (neutral, and +2) or a proton at each O, or a hydride beside each metal atom, relaxed, undid that and relaxed again, and kept any form that was over 0.04 eV lower with no O–O or metal–metal bond. A wider search can still find lower ones. A sputtered or ALD film isn't made so, and its structure may differ.", "known_errors": "At 34 sites r²SCAN's search was repeated with twice the effort and another seed. Of their 50 lowest barriers, 37 stayed within 0.05 eV. The rest moved by a median of 24%, and three several-fold, mostly as the defect began in another form. At the full cutoff and with opposite finite differences, 12 hops' r²SCAN prefactors moved by 0.08 of a decade (root mean square; 20%), but the harmonic approximation itself wasn't tested. Converged again in cells eight times as large, in r²SCAN at the lower cutoff, 61 barriers moved by 0.10 eV (root mean square; 12% of their mean), and most where the defect rearranges the film widely. Nine more had saddles whose filled level lay over r²SCAN's conduction edge or within 0.3 eV of it, and at least four of those ionised. Even with their electrons kept at the defect, the nine fell by 25% on average (17% in HSE06 at those structures), and two by over 75%. At the same structures, 31 r²SCAN barriers differed in VASP by 0.05 eV (root mean square; 6%). Against the RPA at the same structures, 36 barriers of defects with H were on average 12% lower in r²SCAN, and 7 to 8% in HSE06 and DD-PBE0, while HISS's scattered by 12%. For 24 of bare vacancies, the root mean square difference was 5% in HSE06 and DD-PBE0, 10% in r²SCAN and 14% in HISS.", "lab_check": "We found no measured barrier or rate that is known to be this defect's, so these values are unchecked. Models of films' anneals and transistors' drift that were built on like calculations have missed their tests against measurements.", "cell": {"atoms": "In48 Ga24 O108", "side_Å": 13.19, "film's_density_g/cm³": 6.44}, "site": "cell 4, site 137, an O that was chosen beside its cell's widest void", "charges": [{"charge": "0", "start": {"hydrogen_is": "one H on metal and a hydroxyl", "hydrogen": [{"nearest_O_Å": 1.004, "next_O_Å": 2.71, "between_those_O_Å": 2.83, "nearest_O's_metals": "Ga at 1.98 Å (5 O), In at 2.11 Å (6 O), In at 2.22 Å (6 O)", "other_H_Å": 1.287, "Bader_charge_e": 0.57}, {"nearest_O_Å": 2.261, "its_metals": "In at 1.73 Å (4 O)", "other_H_Å": 1.287, "Bader_charge_e": -0.4}]}, "search": "66 relaxations at neighbouring places, 35 NEBs and 37 saddles", "hops": [{"hop": "the proton moves to another O", "saddles_on_the_way": 2, "places_move,_whichever_atoms_take_them,_by_Å": {"the hydroxyl's O": 2.85, "the proton": 2.07, "the hydride": 0.13}, "film's_change": {"furthest_move": "In by 0.64 Å", "move_over_0.5_Å": "1 In", "bonds_made": "1 Ga–O"}, "saddle": {"its_unstable_mode_moves_most": "H", "hydrogen": [{"nearest_O_Å": 1.476, "other_H_Å": 0.854, "Bader_charge_e": 0.31}, {"nearest_O_Å": 2.316, "its_metals": "In at 1.95 Å (5 O)", "other_H_Å": 0.854, "Bader_charge_e": -0.31}], "atoms_within_3.5_Å_of_the_moving_H_xyz": "H 0.00 0.00 0.00; H -0.15 -0.51 0.67; O 0.46 1.03 -0.95; O 2.26 -0.60 0.42; Ga 0.63 2.31 0.48; Ga 2.29 0.55 -1.03; In -1.12 -2.19 0.78; O -1.36 2.17 0.59; O -0.77 -1.98 -1.79; In -0.35 -0.14 -2.81; O -2.77 -0.82 0.66; O 1.73 -0.87 -2.34; Ga -2.63 0.98 1.28; O -2.34 0.42 -2.32; O 2.67 2.01 0.28; O 1.00 2.25 2.34; In 2.71 0.66 2.07; In 1.26 -2.79 -1.66", "imaginary_wavenumber_cm⁻¹": 395}, "end": {"hydrogen_is": "one H on metal and a hydroxyl", "hydrogen": [{"nearest_O_Å": 0.983, "next_O_Å": 2.34, "between_those_O_Å": 2.52, "nearest_O's_metals": "Ga at 1.93 Å (5 O), Ga at 2.00 Å (5 O)", "other_H_Å": 1.62, "Bader_charge_e": 0.57}, {"nearest_O_Å": 2.269, "its_metals": "In at 1.71 Å (4 O)", "other_H_Å": 1.62, "Bader_charge_e": -0.35}]}, "end_over_the_start_eV": {"r²SCAN": 0.05, "HSE06": 0.08, "DD-PBE0": 0.08, "HISS": 0.18, "HSE06, relaxed": 0.08}, "barrier_eV": {"r²SCAN": 0.6, "HSE06": 0.77, "DD-PBE0": 0.79, "HISS": 0.93, "HSE06, relaxed": 0.77}, "barrier's_range_across_methods": {"eV": 0.33, "percent_of_their_mean": 43}, "zero-point_change_eV": -0.11, "rates": {"100 °C": {"prefactor_THz": 81.0, "log10_of_the_rate_per_second": {"r²SCAN": 5.8, "HSE06": 3.5, "DD-PBE0": 3.3, "HISS": 1.3, "HSE06, relaxed": 3.5}, "range_in_decades": 4.5, "H's_rate_over_D's": 2.1}, "250 °C": {"prefactor_THz": 39.0, "log10_of_the_rate_per_second": {"r²SCAN": 7.8, "HSE06": 6.2, "DD-PBE0": 6.0, "HISS": 4.6, "HSE06, relaxed": 6.1}, "range_in_decades": 3.2, "H's_rate_over_D's": 1.7}, "400 °C": {"prefactor_THz": 27.0, "log10_of_the_rate_per_second": {"r²SCAN": 8.9, "HSE06": 7.7, "DD-PBE0": 7.5, "HISS": 6.5, "HSE06, relaxed": 7.6}, "range_in_decades": 2.5, "H's_rate_over_D's": 1.5}}}, {"hop": "from one H on metal and a hydroxyl to two hydroxyls", "saddles_on_the_way": 1, "H_moves_Å": [0.13, 3.3], "film's_change": {"furthest_move": "In by 0.72 Å", "move_over_0.5_Å": "1 In", "bonds_broken": "1 In–O", "bonds_made": "1 In–O"}, "saddle": {"its_unstable_mode_moves_most": "H", "hydrogen": [{"nearest_O_Å": 0.981, "next_O_Å": 2.65, "between_those_O_Å": 2.89, "nearest_O's_metals": "Ga at 2.01 Å (5 O), In at 2.14 Å (6 O), In at 2.25 Å (6 O)", "other_H_Å": 2.015, "Bader_charge_e": 0.57}, {"nearest_O_Å": 1.474, "its_metals": "In at 1.75 Å (3 O)", "other_H_Å": 2.015, "Bader_charge_e": 0.02}], "atoms_within_3.5_Å_of_the_moving_H_xyz": "H 0.00 0.00 0.00; O 0.34 -1.34 -0.51; In -1.32 0.86 0.77; H 1.09 1.66 0.33; In 1.22 -0.11 -2.17; Ga 1.13 -1.99 1.04; O -0.75 0.76 -2.33; O 2.08 -0.43 1.61; O 1.95 2.12 0.26; O -2.79 -0.69 1.04; O -1.25 1.07 2.86; O 3.03 -0.64 -1.20; O 0.16 -1.84 2.76; In -0.50 -2.81 -1.80", "imaginary_wavenumber_cm⁻¹": 929}, "end": {"hydrogen_is": "two hydroxyls", "hydrogen": [{"nearest_O_Å": 1.003, "next_O_Å": 2.71, "between_those_O_Å": 2.91, "nearest_O's_metals": "Ga at 1.99 Å (5 O), In at 2.12 Å (6 O), In at 2.23 Å (6 O)", "other_H_Å": 3.697, "Bader_charge_e": 0.52}, {"nearest_O_Å": 0.98, "next_O_Å": 2.05, "between_those_O_Å": 3.02, "nearest_O's_metals": "Ga at 1.92 Å (5 O), In at 2.36 Å (6 O), In at 2.40 Å (5 O)", "other_H_Å": 3.697, "Bader_charge_e": 0.59}], "trapped_electrons": {"of_the_highest_filled_level": "In with 3 O has 29% (and gains 0.90 e)"}}, "end_over_the_start_eV": {"r²SCAN": 0.15, "HSE06": 0.09, "DD-PBE0": 0.11, "HISS": 0.26}, "barrier_eV": {"r²SCAN": 1.16, "HSE06": 1.17, "DD-PBE0": 1.19, "HISS": 1.31, "HSE06, relaxed": 1.18}, "barrier's_range_across_methods": {"eV": 0.15, "percent_of_their_mean": 12}, "zero-point_change_eV": -0.05, "rates": {"100 °C": {"prefactor_THz": 61.0, "log10_of_the_rate_per_second": {"r²SCAN": -1.9, "HSE06": -2.0, "DD-PBE0": -2.2, "HISS": -3.9, "HSE06, relaxed": -2.2}, "range_in_decades": 2.0, "H's_rate_over_D's": 2.1}, "250 °C": {"prefactor_THz": 38.0, "log10_of_the_rate_per_second": {"r²SCAN": 2.4, "HSE06": 2.3, "DD-PBE0": 2.1, "HISS": 1.0, "HSE06, relaxed": 2.2}, "range_in_decades": 1.4, "H's_rate_over_D's": 1.7}, "400 °C": {"prefactor_THz": 32.0, "log10_of_the_rate_per_second": {"r²SCAN": 4.8, "HSE06": 4.7, "DD-PBE0": 4.6, "HISS": 3.7, "HSE06, relaxed": 4.6}, "range_in_decades": 1.1, "H's_rate_over_D's": 1.5}}, "notes": ["At the end, in r²SCAN, the highest filled level lies over the conduction edge or within 0.3 eV of it, so in a larger cell the band may take its electrons.", "At the end, relaxing in HSE06 led to another structure, with a move of 0.5 Å, so that has no value."]}, {"hop": "from one H on metal and a hydroxyl to H₂", "saddles_on_the_way": 2, "H_moves_Å": [5.17, 5.02], "film's_change": {"furthest_move": "O by 0.56 Å", "move_over_0.5_Å": "1 O and 1 In", "bonds_broken": "1 In–O", "bonds_made": "2 In–O and 1 Ga–O"}, "saddle": {"its_unstable_mode_moves_most": "H", "hydrogen": [{"nearest_O_Å": 2.172, "its_metals": "In at 2.37 Å (5 O)", "other_H_Å": 0.758, "Bader_charge_e": -0.11}, {"nearest_O_Å": 1.721, "its_metals": "In at 2.24 Å (5 O), In at 2.44 Å (5 O)", "other_H_Å": 0.758, "Bader_charge_e": 0.08}], "atoms_within_3.5_Å_of_the_moving_H_xyz": "H 0.00 0.00 0.00; H -0.15 0.68 0.30; O 2.17 0.07 -0.11; O -0.02 -0.23 -2.21; Ga 1.48 -1.14 -1.29; O -1.50 1.67 0.71; In -1.43 1.20 -1.47; O -0.12 -1.31 1.98; In 1.59 -0.14 1.89; In -1.90 -0.18 1.77; O 0.28 -2.67 -1.07; O -2.34 -1.93 0.79; In -0.60 -3.05 0.92; O -3.08 0.03 -1.22", "imaginary_wavenumber_cm⁻¹": 308}, "end": {"hydrogen_is": "H₂", "hydrogen": [{"nearest_O_Å": 1.921, "other_H_Å": 0.745, "Bader_charge_e": 0.04}, {"nearest_O_Å": 2.033, "its_metals": "In at 2.30 Å (5 O)", "other_H_Å": 0.745, "Bader_charge_e": -0.07}]}, "end_over_the_start_eV": {"r²SCAN": 1.06, "HSE06": 1.23, "DD-PBE0": 1.24, "HISS": 1.34}, "barrier_eV": {"r²SCAN": 2.05, "HSE06": 2.17, "DD-PBE0": 2.18, "HISS": 2.32, "HSE06, relaxed": 2.13}, "barrier's_range_across_methods": {"eV": 0.27, "percent_of_their_mean": 13}, "zero-point_change_eV": -0.06, "rates": {"100 °C": {"prefactor_THz": 190.0, "log10_of_the_rate_per_second": {"r²SCAN": -13.4, "HSE06": -15.0, "DD-PBE0": -15.2, "HISS": -17.1, "HSE06, relaxed": -14.4}, "range_in_decades": 3.7, "H's_rate_over_D's": 1.4}, "250 °C": {"prefactor_THz": 170.0, "log10_of_the_rate_per_second": {"r²SCAN": -5.5, "HSE06": -6.7, "DD-PBE0": -6.8, "HISS": -8.2, "HSE06, relaxed": -6.3}, "range_in_decades": 2.6, "H's_rate_over_D's": 1.3}, "400 °C": {"prefactor_THz": 160.0, "log10_of_the_rate_per_second": {"r²SCAN": -1.1, "HSE06": -2.0, "DD-PBE0": -2.1, "HISS": -3.2, "HSE06, relaxed": -1.7}, "range_in_decades": 2.0, "H's_rate_over_D's": 1.2}}, "notes": ["At the end, relaxing in HSE06 led to another structure, with a move of 0.8 Å, so that has no value."]}]}], "note_on_the_runs": "A run of rough relaxations has up to four, with the time of all and the steps of the longest.", "run_times": ["rough r²SCAN relaxations of a search, in our DFT code, 18 runs (182 atoms): 86 to 621 s each on 8 vCPUs (AMD EPYC).", "rough r²SCAN bands, with their saddles and descents, in our DFT code, 35 runs (182 atoms): 111 to 2,639 s each on 8 vCPUs (AMD EPYC, Intel Xeon).", "r²SCAN saddle search and single point, in our DFT code, 3 runs (182 atoms): 207 to 366 s each on 8 vCPUs (AMD EPYC, Intel Xeon).", "single points in HSE06, DD-PBE0, HISS, with the search for lower states, in our DFT code, 6 runs (182 atoms): 851 to 1,535 s each on 16 vCPUs (AMD EPYC, Intel Xeon).", "HSE06 saddle search and single point, in our DFT code, 3 runs (182 atoms): 1,088 to 1,674 s each on 16 vCPUs (Intel Xeon).", "r²SCAN relaxation and single point, in our DFT code, 3 runs (182 atoms): 354 to 395 s each on 8 vCPUs (Intel Xeon).", "HSE06 relaxation and single point, in our DFT code, 3 runs (182 atoms): 562 to 722 s each on 16 vCPUs (AMD EPYC, Intel Xeon).", "the whole cell's rough r²SCAN force constants, by finite differences, in our DFT code, 4 runs (182 atoms): 13,603 to 16,199 s each on 4 vCPUs (AMD EPYC)."]}